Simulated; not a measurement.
{"series": "Ordered monolayers: R–SH → RS* + ½ H₂; bare ZrN(100); 3.82 molecules per nm²", "what_changes": "the tail", "about": "These values are gathered from the members' own records, and the series may have further members that aren't given here. A pair of members is compared in the methods that have both. The methods disagree on it if two put it in opposite orders, each by more than any stated margin, and it's otherwise too close to tell if one is within that margin. Signs are counted likewise. A percentage is null where the mean size is within the margin. Agreement between methods doesn't show that they're right.", "quantities": [{"quantity": "the energy of the equation, per molecule, in eV", "methods_and_checks": ["Plane-wave PAW DFT in VASP 6.6.1, at 0 K with no vibrations. rev-vdW-DF2 relaxed the structures, and r²SCAN+rVV10, optB88-vdW and BEEF-vdW are single points on those. This slab is thin: with four more planes, one layer's change of work function went from 0.13 to 0.28 eV, and the energy moved by at most 0.05 eV (4%). These calculations missed our marks against measured monolayers, as their changes of work function are off by 69 to 87%, mostly too negative, and their energies are unchecked. A second, harder search of 55 random layers found a packing over 0.1 eV lower for 3 of them, by up to 0.3 eV (16%). It moved their changes of work function, which depend strongly on the packing, by about 0.14 eV (12%) on average, and by up to 1.6 eV."], "members": [{"member": "R = butyl", "rev-vdW-DF2": -2.14, "r²SCAN+rVV10": -2.35, "optB88-vdW": -2.37, "BEEF-vdW": -1.86}, {"member": "R = phenyl", "rev-vdW-DF2": -2.21, "r²SCAN+rVV10": -2.45, "optB88-vdW": -2.45, "BEEF-vdW": -1.84}, {"member": "R = octyl", "rev-vdW-DF2": -2.5, "r²SCAN+rVV10": -2.73, "optB88-vdW": -2.87, "BEEF-vdW": -2.12}, {"member": "R = 1H,1H,2H,2H-perfluorodecyl", "rev-vdW-DF2": -2.41, "r²SCAN+rVV10": -2.8, "optB88-vdW": -3.01, "BEEF-vdW": -2.41}, {"member": "R = dodecyl", "rev-vdW-DF2": -2.86, "r²SCAN+rVV10": -3.1, "optB88-vdW": -3.37, "BEEF-vdW": -2.38}, {"member": "R = octadecyl", "rev-vdW-DF2": -3.41, "r²SCAN+rVV10": -3.66, "optB88-vdW": -4.14, "BEEF-vdW": -2.78}], "agreement": {"margin": 0.1, "all methods": {"on_each_member's_sign": {"agree": 6, "disagree": 0}, "on_each_pair's_order": {"agree": 12, "disagree": 0, "too_close_to_tell": 3}}, "r²SCAN+rVV10 against rev-vdW-DF2": {"on_each_member's_sign": {"agree": 6, "disagree": 0}, "on_each_pair's_order": {"agree": 13, "disagree": 0, "too_close_to_tell": 2}, "mean_difference": -0.26, "mean_absolute_difference_as_percent_of_the_mean_size": 10.0, "mean_absolute_difference_in_changes_between_members_as_percent_of_their_mean_size": 11.4}, "optB88-vdW against rev-vdW-DF2": {"on_each_member's_sign": {"agree": 6, "disagree": 0}, "on_each_pair's_order": {"agree": 13, "disagree": 0, "too_close_to_tell": 2}, "mean_difference": -0.447, "mean_absolute_difference_as_percent_of_the_mean_size": 17.3, "mean_absolute_difference_in_changes_between_members_as_percent_of_their_mean_size": 44.3}, "BEEF-vdW against rev-vdW-DF2": {"on_each_member's_sign": {"agree": 6, "disagree": 0}, "on_each_pair's_order": {"agree": 12, "disagree": 0, "too_close_to_tell": 3}, "mean_difference": 0.357, "mean_absolute_difference_as_percent_of_the_mean_size": 13.8, "mean_absolute_difference_in_changes_between_members_as_percent_of_their_mean_size": 44.8}}}, {"quantity": "the change of work function, in eV", "methods_and_checks": ["Plane-wave PAW DFT in VASP 6.6.1, at 0 K with no vibrations. rev-vdW-DF2 relaxed the structures, and r²SCAN+rVV10, optB88-vdW and BEEF-vdW are single points on those. This slab is thin: with four more planes, one layer's change of work function went from 0.13 to 0.28 eV, and the energy moved by at most 0.05 eV (4%). These calculations missed our marks against measured monolayers, as their changes of work function are off by 69 to 87%, mostly too negative, and their energies are unchecked. A second, harder search of 55 random layers found a packing over 0.1 eV lower for 3 of them, by up to 0.3 eV (16%). It moved their changes of work function, which depend strongly on the packing, by about 0.14 eV (12%) on average, and by up to 1.6 eV."], "members": [{"member": "R = butyl", "rev-vdW-DF2": 0.91, "r²SCAN+rVV10": 1.08, "optB88-vdW": 0.96, "BEEF-vdW": 0.99}, {"member": "R = phenyl", "rev-vdW-DF2": 0.96, "r²SCAN+rVV10": 1.13, "optB88-vdW": 1.01, "BEEF-vdW": 1.05}, {"member": "R = octyl", "rev-vdW-DF2": 0.93, "r²SCAN+rVV10": 1.1, "optB88-vdW": 0.99, "BEEF-vdW": 1.01}, {"member": "R = 1H,1H,2H,2H-perfluorodecyl", "rev-vdW-DF2": 2.56, "r²SCAN+rVV10": 2.74, "optB88-vdW": 2.64, "BEEF-vdW": 2.69}, {"member": "R = dodecyl", "rev-vdW-DF2": 0.93, "r²SCAN+rVV10": 1.1, "optB88-vdW": 0.99, "BEEF-vdW": 1.01}, {"member": "R = octadecyl", "rev-vdW-DF2": 0.93, "r²SCAN+rVV10": 1.1, "optB88-vdW": 0.98, "BEEF-vdW": 1.01}], "agreement": {"margin": 0.3, "all methods": {"on_each_member's_sign": {"agree": 6, "disagree": 0}, "on_each_pair's_order": {"agree": 5, "disagree": 0, "too_close_to_tell": 10}}, "r²SCAN+rVV10 against rev-vdW-DF2": {"on_each_member's_sign": {"agree": 6, "disagree": 0}, "on_each_pair's_order": {"agree": 5, "disagree": 0, "too_close_to_tell": 10}, "mean_difference": 0.172, "mean_absolute_difference_as_percent_of_the_mean_size": 14.3, "mean_absolute_difference_in_changes_between_members_as_percent_of_their_mean_size": 0.6}, "optB88-vdW against rev-vdW-DF2": {"on_each_member's_sign": {"agree": 6, "disagree": 0}, "on_each_pair's_order": {"agree": 5, "disagree": 0, "too_close_to_tell": 10}, "mean_difference": 0.0583, "mean_absolute_difference_as_percent_of_the_mean_size": 4.8, "mean_absolute_difference_in_changes_between_members_as_percent_of_their_mean_size": 2.3}, "BEEF-vdW against rev-vdW-DF2": {"on_each_member's_sign": {"agree": 6, "disagree": 0}, "on_each_pair's_order": {"agree": 5, "disagree": 0, "too_close_to_tell": 10}, "mean_difference": 0.09, "mean_absolute_difference_as_percent_of_the_mean_size": 7.5, "mean_absolute_difference_in_changes_between_members_as_percent_of_their_mean_size": 3.4}}}]}